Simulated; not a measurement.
{"reaction": "Ir(EtCp)(CO)2 + CH3 → Ir(cyclo[C(CH2CH2)CHCHCHCH])(CO)2 + CH4", "what": "Abstraction in the gas: CH3 takes H from C.", "abbreviations": {"EtCp": "ethylcyclopentadienyl, C7H9"}, "about": "One reaction of two uncharged molecules in the gas. The first is a precursor for atomic layer or chemical vapour deposition, a fragment of one or the product of its earlier exchanges, and the other a co-reactant, etchant, by-product or radical that it may meet. Such reactions run where doses overlap, and are only analogues of those on a surface. The reaction was listed by rule, so the same pair may react faster in another way, and its molecules may never have been made. Each is taken as a monomer, though some, such as BH3 and many of Al's, dimerise. Formulas show which atoms are joined, and no multiple bonds.", "method": {"program": "PySCF 2.15.1, in Gaussian basis sets with density fitting. Elements beyond Kr have scalar-relativistic core potentials, and lighter ones no relativity.", "search": "The learned potential OrbMol-v2 searched each molecule's shapes, conformers and spins. It sought the path from random guesses with the bonds half made, and by drawing the free molecules together, and followed each saddle down on both sides. Isomers of one complex are taken to interconvert freely.", "structures": "The lowest few forms of each molecule and the lowest path's saddles were relaxed in ωB97X-D3(BJ), in def2-TZVP with def2-SVP on C and H. So were that path's intermediates, and the reactants' complex and the deepest one where the potential binds them by over 34 kJ/mol, in one whole spin. That functional also gave the harmonic vibrations (by finite differences), the dipoles, the Mayer bond orders and the Hirshfeld charges, whose free atoms are spherical, spin-restricted Hartree–Fock ones.", "energies": "Single points on those structures in def2-TZVPD, with no counterpoise correction. ωB97M-V is the main method, and each molecule has the spin that is lowest in it. Open shells are unrestricted, and so is a singlet saddle, pair's complex or molecule with a partly filled d shell, where ωB97X-D3(BJ) finds that lower. Those states were tested for stability only in that functional, from which the others start. The d⁰ molecules of Cr, Ru and Os were tested too, unless a doubt says otherwise, but are taken as open shells only where all four functionals prefer that by 8 kJ/mol or more, since exact exchange favours it. Other singlet molecules are restricted and untested. r²SCAN has no exact exchange, and usually puts barriers too low. Spin–orbit coupling is left out, but for the levels of free O, OH and halogen atoms, which are from separate first-order PBE0 runs in our DFT code.", "thermal_terms": "Ideal gases at 1 bar, of rigid rotors with unscaled harmonic vibrations, each in one conformer. The entropy of modes under about 100 cm⁻¹ is damped by Grimme's formula. All the methods share these terms.", "rates": "Transition-state theory from the free reactants over each saddle, with Eckart's tunnelling. That is in series with their meeting, as hard spheres 5 Å across, and with the products' parting, by detailed balance with such a meeting (or for a single product, with its falling apart at kT/h). They're forward rates, in the limit of high pressure, with any complex in a steady state. An error of 10 kJ/mol changes one eightfold at 300 °C. The shared entropies' error can be tenfold too, and isn't in the spread."}, "known_errors": ["Against measurements on small molecules, ωB97M-V missed three of our five marks. Its reaction enthalpies are off by 7 kJ/mol on average (8%) in 27 cases with no transition metal, which passed, and by 20 (24%) in 14 with one, which missed. Its 16 rates of abstraction are off threefold on average, which passed. Its 12 other rates are off twentyfold, and their changes between like cases by 106%, which missed. The worst are its only two of transition metals: Ti(NMe2)4 with NH3 is ten million times too slow, for no known reason, and Fe(CO)4 with H2, which changes spin, 20,000 times too fast. Its 20 activation energies are off by 7 kJ/mol (42%), which missed. In that order CCSD(T), which lacks that Ti case, is off by 6%, 16%, elevenfold, eightfold and 21%. Four more cases have no calculated rate. Nearly all the rates are of silanes and germanes, and none is of Mo, W, Ru, Rh or Ir, nor of an exchange between centres, a silylation, an addition to an oxo or a transfer of O.", "In 47 random cases with a rate, most of them small, a separate search from other random starts gave one over ten times higher in 1 (2%), by 300,000 times, and over ten times lower in 2.", "DFT refines only the potential's lowest saddle for a stage, unless that fails. "], "molecules": {"Ir(EtCp)(CO)2": {"spin": "singlet", "reacting_bonds": ["C–H 1.10 Å, order 0.97"], "charges_e": ["Ir +0.04", "C -0.12"], "dipole_D": 3.84, "symmetry_number": 1}, "CH3": {"spin": "doublet", "dipole_D": 0.0, "symmetry_number": 6}, "Ir(cyclo[C(CH2CH2)CHCHCHCH])(CO)2": {"spin": "doublet", "charges_e": ["Ir +0.04"], "dipole_D": 3.8, "symmetry_number": 1}, "CH4": {"spin": "singlet", "reacting_bonds": ["C–H 1.10 Å, order 1.00"], "dipole_D": 0.0, "symmetry_number": 12}}, "reaction_enthalpy_at_298_K_kJ_mol": {"ωB97M-V": -15.1, "PW6B95-D3(BJ)": -18.0, "PBE0-D3(BJ)": -16.8, "r²SCAN-D4": -17.0, "range": "2.9 kJ/mol, 17% of their mean size", "signs": "agree"}, "of_which_zero_point_kJ_mol": 0.0, "reaction_entropy_at_298_K_J_mol_K": -1.0, "ωB97M-V_reaction_free_energy_at_1_bar_kJ_mol": {"100 °C": -14.8, "200 °C": -14.8, "300 °C": -14.8, "400 °C": -14.8}, "paths": [{"whole_spin": "doublet", "tries": 224, "path": "The lowest found. A lower one may exist.", "stages": [{"saddle_between": "the reactants' complex and the products' complex, by descents on the potential, whose saddle is like this one", "imaginary_mode_cm-1": "1850i", "enthalpy_over_the_free_reactants_at_298_K_kJ_mol": {"ωB97M-V": 53.0, "PW6B95-D3(BJ)": 42.9, "PBE0-D3(BJ)": 39.0, "r²SCAN-D4": 39.3, "range": "14.0 kJ/mol, 32% of their mean size", "signs": "agree"}, "of_which_zero_point_kJ_mol": -2.9, "entropy_at_298_K_J_mol_K": -145.1, "parting": ["C–H 1.33 Å, order 0.52"], "forming": ["C–H 1.36 Å, order 0.54"], "charge_on_the_first_reactants_atoms_e": 0.03, "spin_on_them": 0.5, "structure_Å": "Ir 0.00 0.00 0.00; C -1.15 -3.50 0.51; H -1.58 -4.51 0.64; H -0.26 -3.52 -0.12; H -2.08 -2.87 -0.20; C -1.00 -2.74 1.82; H -0.55 -3.40 2.58; H -1.99 -2.46 2.21; C -0.15 -1.50 1.74; C -0.47 -0.22 2.24; H -1.42 0.07 2.68; C 0.67 0.65 2.04; H 0.72 1.70 2.33; C 1.73 -0.12 1.48; H 2.73 0.23 1.24; C 1.20 -1.42 1.23; H 1.76 -2.26 0.79; C -0.77 1.53 -0.74; O -1.24 2.48 -1.17; C -0.10 -0.83 -1.66; O -0.15 -1.36 -2.67; C -3.11 -2.25 -0.84; H -3.11 -1.23 -0.42; H -4.00 -2.84 -0.60; H -2.84 -2.28 -1.90"}], "lowest_complexes_found": [{"what": "the reactants' complex", "enthalpy_over_the_free_reactants_at_298_K_kJ_mol": {"ωB97M-V": -5.3, "PW6B95-D3(BJ)": -6.0, "PBE0-D3(BJ)": -6.4, "r²SCAN-D4": -4.9, "range": "1.5 kJ/mol, of values near zero", "signs": "agree"}, "entropy_at_298_K_J_mol_K": -103.2, "parting": ["C–H 1.10 Å, order 0.96"], "forming": ["C–H 3.20 Å, order 0.00"], "charge_on_the_first_reactants_atoms_e": 0.01, "spin_on_them": 0.02}]}], "rates": {"°C": [100, 200, 300, 400], "log10_rate_constant_cm3_per_molecule_and_s": {"ωB97M-V": [-20.3, -19.1, -18.2, -17.5], "PW6B95-D3(BJ)": [-18.9, -18.0, -17.3, -16.7], "PBE0-D3(BJ)": [-18.4, -17.6, -16.9, -16.4], "r²SCAN-D4": [-18.5, -17.6, -16.9, -16.4], "range": [1.9, 1.5, 1.3, 1.1]}, "ωB97M-V_log10_chance_per_collision": [-11.0, -9.9, -9.0, -8.4], "ωB97M-V_limited_at_300_°C_by": "a saddle", "ωB97M-V_tunnelling_factor_at_the_highest_saddle": [15.0, 4.7, 2.7, 2.1]}, "run_times": ["search over shapes, conformers and spins, with the learned potential OrbMol-v2, 4 runs (4 to 21 atoms): 9 to 194 s each on 4 vCPUs (AMD EPYC, Intel Xeon).", "ωB97X-D3(BJ) relaxations and vibrations, and single points in four functionals, in PySCF, 2 runs (20 to 21 atoms): 3,504 to 6,555 s each on 8 vCPUs (AMD EPYC).", "ωB97X-D3(BJ) relaxations and vibrations, and single points in four functionals, in PySCF, 2 runs (4 to 5 atoms): 15 to 17 s each on 4 vCPUs (AMD EPYC).", "search for a reaction's path, with the learned potential OrbMol-v2, 2 runs (25 atoms): 1,020 to 1,078 s each on 16 vCPUs (AMD EPYC).", "ωB97X-D3(BJ) saddle search and vibrations, and single points in four functionals, in PySCF (25 atoms): 3,202 s on 16 vCPUs (AMD EPYC).", "ωB97X-D3(BJ) relaxation of a complex, its vibrations, and single points in four functionals, in PySCF (25 atoms): 4,804 s on 16 vCPUs (AMD EPYC)."]}